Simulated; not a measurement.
{"series": "The ideal strength of rock-salt crystals in tension along [1 1 0]", "what_changes": "the crystal", "about": "These values are gathered from the members' own records, and the series may have further members that aren't given here. A pair of members is compared in the methods that have both. The methods disagree on it if two put it in opposite orders, each by more than any stated margin, and it's otherwise too close to tell if one is within that margin. Signs are counted likewise. A percentage is null where the mean size is within the margin. Agreement between methods doesn't show that they're right.", "quantities": [{"quantity": "the peak stress, in GPa", "methods_and_checks": [{"for": ["rock-salt LiF", "rock-salt NaCl", "rock-salt MgO", "rock-salt CaO", "rock-salt ScN"], "about": "The ideal strength is the first peak of the true stress against the engineering strain, along a path that keeps the cell's periodicity and the symmetry that the load leaves. It is an upper bound for a crystal with no defects, and real ones usually fail far below it. Each functional followed its own path in VASP 6.6.1 (a patched build), but any value of HSE06's is an estimate from a single point. On the cases calculated so far, the main method missed its check against published measurements, most of them taken from abstracts or at second hand: the limit in tension should be at least the strength of the best whiskers, nanowires and sheets, and was 2.4 times that at the median of 31 axes. But it was over 10% below in 5, mostly fcc metals along [1 1 0], whose measurements are themselves doubtful. Over all, the order was right in 84% of the pairs whose measurements differ by over 30%."}, {"for": ["rock-salt TiN", "rock-salt VC", "rock-salt VN", "rock-salt ZrC", "rock-salt ZrN", "rock-salt NbC", "rock-salt NbN", "rock-salt HfC", "rock-salt HfN", "rock-salt TaC", "rock-salt TaN"], "about": "The ideal strength is the first peak of the true stress against the engineering strain, along a path that keeps the cell's periodicity and the symmetry that the load leaves. It is an upper bound for a crystal with no defects, and real ones usually fail far below it. Each functional followed its own path in VASP 6.6.1 (a patched build). On the cases calculated so far, the main method missed its check against published measurements, most of them taken from abstracts or at second hand: the limit in tension should be at least the strength of the best whiskers, nanowires and sheets, and was 2.4 times that at the median of 31 axes. But it was over 10% below in 5, mostly fcc metals along [1 1 0], whose measurements are themselves doubtful. Over all, the order was right in 84% of the pairs whose measurements differ by over 30%."}], "members": [{"member": "rock-salt LiF", "note": "In r²SCAN the path becomes unstable at about 12.6% strain and 11.8 GPa, which is 80% of its highest stress, by a soft phonon at Γ. Beyond that the crystal would leave this path. It may fail there, or turn into a less symmetric form that carries more, which wasn't followed.", "r2SCAN": 14.8, "PBEsol": 13.0, "RPBE": 8.46, "HSE06": 12.7}, {"member": "rock-salt NaCl", "note": "In r²SCAN the path becomes unstable at about 21.0% strain and 5.22 GPa, which is 91% of its highest stress, by a soft phonon at Γ. Beyond that the crystal would leave this path. It may fail there, or turn into a less symmetric form that carries more, which wasn't followed.", "r2SCAN": 5.75, "PBEsol": 5.23, "RPBE": 3.5, "HSE06": 4.93}, {"member": "rock-salt MgO", "note": "In r²SCAN the path becomes unstable at about 15.3% strain and 30.6 GPa, which is 87% of its highest stress, by a soft phonon at Γ. Beyond that the crystal would leave this path. It may fail there, or turn into a less symmetric form that carries more, which wasn't followed.", "r2SCAN": 35.1, "PBEsol": 32.6, "RPBE": 26.8, "HSE06": 34.1}, {"member": "rock-salt CaO", "note": "In r²SCAN the path becomes unstable at about 15.1% strain and 20.4 GPa, which is 81% of its highest stress, by a soft phonon at Γ. Beyond that the crystal would leave this path. It may fail there, or turn into a less symmetric form that carries more, which wasn't followed.", "r2SCAN": 25.2, "PBEsol": 24.5, "RPBE": 18.8, "HSE06": 24.2}, {"member": "rock-salt ScN", "note": "In r²SCAN the path becomes unstable at about 7.2% strain and 23.8 GPa, which is 50% of its highest stress, by a soft phonon at q = (0, 0, 1). Beyond that the crystal would leave this path. It may fail there, or turn into a less symmetric form that carries more, which wasn't followed.", "r2SCAN": 47.5, "PBEsol": 47.9, "RPBE": 39.7, "HSE06": 47.4}, {"member": "rock-salt TiN", "note": "In r²SCAN the path becomes unstable at about 12.5% strain and 41.7 GPa, which is 75% of its highest stress, by a soft phonon at q = (0.5, -0.5, 0). Beyond that the crystal would leave this path. It may fail there, or turn into a less symmetric form that carries more, which wasn't followed.", "r2SCAN": 55.6, "PBEsol": 58.9, "RPBE": 48.1}, {"member": "rock-salt VC", "note": "In r²SCAN the path becomes unstable at about 9.4% strain and 38.7 GPa, which is 58% of its highest stress, by a soft phonon at q = (0.5, -0.5, 0). Beyond that the crystal would leave this path. It may fail there, or turn into a less symmetric form that carries more, which wasn't followed.", "r2SCAN": 66.9, "PBEsol": 70.3, "RPBE": 60.4}, {"member": "rock-salt VN", "note": "In r²SCAN this structure is unstable, or nearly so, even with no load: its lowest phonon is 8.68i THz at q = (1, 0, 0), and its stiffness's least eigenvalue 149 GPa. So the values are those of a crystal that may distort only as far as its cell and symmetry allow.", "r2SCAN": 57.5, "PBEsol": 59.3, "RPBE": 47.7}, {"member": "rock-salt ZrC", "note": "In r²SCAN the path becomes unstable at about 14.6% strain and 41.9 GPa, which is 77% of its highest stress, by a soft phonon at q = (1, 0, 0). Beyond that the crystal would leave this path. It may fail there, or turn into a less symmetric form that carries more, which wasn't followed.", "r2SCAN": 54.2, "PBEsol": 54.4, "RPBE": 48.4}, {"member": "rock-salt ZrN", "note": "In r²SCAN the path becomes unstable at about 20.7% strain and 43.1 GPa, which is 94% of its highest stress, by a soft phonon at q = (0.5, -0.5, 0). Beyond that the crystal would leave this path. It may fail there, or turn into a less symmetric form that carries more, which wasn't followed.", "r2SCAN": 45.8, "PBEsol": 49.4, "RPBE": 40.5}, {"member": "rock-salt NbC", "note": "In r²SCAN the path becomes unstable at about 8.5% strain and 32.9 GPa, which is 55% of its highest stress, by a soft phonon at q = (0.5, -0.5, 0). Beyond that the crystal would leave this path. It may fail there, or turn into a less symmetric form that carries more, which wasn't followed.", "r2SCAN": 59.7, "PBEsol": 62.8, "RPBE": 54.6}, {"member": "rock-salt NbN", "note": "In r²SCAN this structure is unstable, or nearly so, even with no load: its lowest phonon is 10.63i THz at q = (1, 0, 0), and its stiffness's least eigenvalue 65 GPa. So the values are those of a crystal that may distort only as far as its cell and symmetry allow.", "r2SCAN": 12.3, "PBEsol": 14.5, "RPBE": 12.3}, {"member": "rock-salt HfC", "note": "In r²SCAN the path becomes unstable at about 15.1% strain and 48.3 GPa, which is 80% of its highest stress, by a soft phonon at q = (1, 0, 0). Beyond that the crystal would leave this path. It may fail there, or turn into a less symmetric form that carries more, which wasn't followed.", "r2SCAN": 60.2, "PBEsol": 59.3, "RPBE": 52.8}, {"member": "rock-salt HfN", "note": "In r²SCAN the path becomes unstable at about 19.9% strain and 44.6 GPa, which is 93% of its highest stress, by a soft phonon at q = (0.5, -0.5, 0). Beyond that the crystal would leave this path. It may fail there, or turn into a less symmetric form that carries more, which wasn't followed.", "r2SCAN": 47.9, "PBEsol": 50.5, "RPBE": 41.1}, {"member": "rock-salt TaC", "note": "In r²SCAN the path becomes unstable at about 7.6% strain and 32.6 GPa, which is 51% of its highest stress, by a soft phonon at q = (0.5, -0.5, 0). Beyond that the crystal would leave this path. It may fail there, or turn into a less symmetric form that carries more, which wasn't followed.", "r2SCAN": 63.4, "PBEsol": 65.7, "RPBE": 57.4}, {"member": "rock-salt TaN", "note": "In r²SCAN this structure is unstable, or nearly so, even with no load: its lowest phonon is 9.84i THz at q = (1, 0, 0), and its stiffness's least eigenvalue 45 GPa. So the values are those of a crystal that may distort only as far as its cell and symmetry allow.", "r2SCAN": 9.5, "PBEsol": 12.4, "RPBE": 9.96}], "agreement": {"margin": 0.2, "all methods": {"on_each_member's_sign": {"agree": 16, "disagree": 0}, "on_each_pair's_order": {"agree": 112, "disagree": 7, "too_close_to_tell": 1}}, "PBEsol against r2SCAN": {"on_each_member's_sign": {"agree": 16, "disagree": 0}, "on_each_pair's_order": {"agree": 116, "disagree": 3, "too_close_to_tell": 1}, "mean_difference": 1.21, "mean_absolute_difference_as_percent_of_the_mean_size": 4.9, "mean_absolute_difference_in_changes_between_members_as_percent_of_their_mean_size": 9.7}, "RPBE against r2SCAN": {"on_each_member's_sign": {"agree": 16, "disagree": 0}, "on_each_pair's_order": {"agree": 113, "disagree": 7}, "mean_difference": -5.68, "mean_absolute_difference_as_percent_of_the_mean_size": 13.9, "mean_absolute_difference_in_changes_between_members_as_percent_of_their_mean_size": 12.6}, "HSE06 against r2SCAN": {"on_each_member's_sign": {"agree": 5, "disagree": 0}, "on_each_pair's_order": {"agree": 10, "disagree": 0}, "mean_difference": -1.0, "mean_absolute_difference_as_percent_of_the_mean_size": 3.9, "mean_absolute_difference_in_changes_between_members_as_percent_of_their_mean_size": 4.0}}}, {"quantity": "the strain at the peak, in per cent", "methods_and_checks": [{"for": ["rock-salt LiF", "rock-salt NaCl", "rock-salt MgO", "rock-salt CaO", "rock-salt ScN"], "about": "The ideal strength is the first peak of the true stress against the engineering strain, along a path that keeps the cell's periodicity and the symmetry that the load leaves. It is an upper bound for a crystal with no defects, and real ones usually fail far below it. Each functional followed its own path in VASP 6.6.1 (a patched build), but any value of HSE06's is an estimate from a single point. On the cases calculated so far, the main method missed its check against published measurements, most of them taken from abstracts or at second hand: the limit in tension should be at least the strength of the best whiskers, nanowires and sheets, and was 2.4 times that at the median of 31 axes. But it was over 10% below in 5, mostly fcc metals along [1 1 0], whose measurements are themselves doubtful. Over all, the order was right in 84% of the pairs whose measurements differ by over 30%."}, {"for": ["rock-salt TiN", "rock-salt VC", "rock-salt VN", "rock-salt ZrC", "rock-salt ZrN", "rock-salt NbC", "rock-salt NbN", "rock-salt HfC", "rock-salt HfN", "rock-salt TaC", "rock-salt TaN"], "about": "The ideal strength is the first peak of the true stress against the engineering strain, along a path that keeps the cell's periodicity and the symmetry that the load leaves. It is an upper bound for a crystal with no defects, and real ones usually fail far below it. Each functional followed its own path in VASP 6.6.1 (a patched build). On the cases calculated so far, the main method missed its check against published measurements, most of them taken from abstracts or at second hand: the limit in tension should be at least the strength of the best whiskers, nanowires and sheets, and was 2.4 times that at the median of 31 axes. But it was over 10% below in 5, mostly fcc metals along [1 1 0], whose measurements are themselves doubtful. Over all, the order was right in 84% of the pairs whose measurements differ by over 30%."}], "members": [{"member": "rock-salt LiF", "note": "In r²SCAN the path becomes unstable at about 12.6% strain and 11.8 GPa, which is 80% of its highest stress, by a soft phonon at Γ. Beyond that the crystal would leave this path. It may fail there, or turn into a less symmetric form that carries more, which wasn't followed.", "r2SCAN": 25.0, "PBEsol": 27.5, "RPBE": 22.5}, {"member": "rock-salt NaCl", "note": "In r²SCAN the path becomes unstable at about 21.0% strain and 5.22 GPa, which is 91% of its highest stress, by a soft phonon at Γ. Beyond that the crystal would leave this path. It may fail there, or turn into a less symmetric form that carries more, which wasn't followed.", "r2SCAN": 30.0, "PBEsol": 30.0, "RPBE": 25.0}, {"member": "rock-salt MgO", "note": "In r²SCAN the path becomes unstable at about 15.3% strain and 30.6 GPa, which is 87% of its highest stress, by a soft phonon at Γ. Beyond that the crystal would leave this path. It may fail there, or turn into a less symmetric form that carries more, which wasn't followed.", "r2SCAN": 27.5, "PBEsol": 27.5, "RPBE": 25.0}, {"member": "rock-salt CaO", "note": "In r²SCAN the path becomes unstable at about 15.1% strain and 20.4 GPa, which is 81% of its highest stress, by a soft phonon at Γ. Beyond that the crystal would leave this path. It may fail there, or turn into a less symmetric form that carries more, which wasn't followed.", "r2SCAN": 30.0, "PBEsol": 30.0, "RPBE": 27.5}, {"member": "rock-salt ScN", "note": "In r²SCAN the path becomes unstable at about 7.2% strain and 23.8 GPa, which is 50% of its highest stress, by a soft phonon at q = (0, 0, 1). Beyond that the crystal would leave this path. It may fail there, or turn into a less symmetric form that carries more, which wasn't followed.", "r2SCAN": 30.0, "PBEsol": 30.0, "RPBE": 27.5}, {"member": "rock-salt TiN", "note": "In r²SCAN the path becomes unstable at about 12.5% strain and 41.7 GPa, which is 75% of its highest stress, by a soft phonon at q = (0.5, -0.5, 0). Beyond that the crystal would leave this path. It may fail there, or turn into a less symmetric form that carries more, which wasn't followed.", "r2SCAN": 35.0, "PBEsol": 35.0, "RPBE": 32.5}, {"member": "rock-salt VC", "note": "In r²SCAN the path becomes unstable at about 9.4% strain and 38.7 GPa, which is 58% of its highest stress, by a soft phonon at q = (0.5, -0.5, 0). Beyond that the crystal would leave this path. It may fail there, or turn into a less symmetric form that carries more, which wasn't followed.", "r2SCAN": 37.5, "PBEsol": 37.5, "RPBE": 37.5}, {"member": "rock-salt VN", "note": "In r²SCAN this structure is unstable, or nearly so, even with no load: its lowest phonon is 8.68i THz at q = (1, 0, 0), and its stiffness's least eigenvalue 149 GPa. So the values are those of a crystal that may distort only as far as its cell and symmetry allow.", "r2SCAN": 40.0, "PBEsol": 37.5, "RPBE": 37.5}, {"member": "rock-salt ZrC", "note": "In r²SCAN the path becomes unstable at about 14.6% strain and 41.9 GPa, which is 77% of its highest stress, by a soft phonon at q = (1, 0, 0). Beyond that the crystal would leave this path. It may fail there, or turn into a less symmetric form that carries more, which wasn't followed.", "r2SCAN": 30.0, "PBEsol": 30.0, "RPBE": 30.0}, {"member": "rock-salt ZrN", "note": "In r²SCAN the path becomes unstable at about 20.7% strain and 43.1 GPa, which is 94% of its highest stress, by a soft phonon at q = (0.5, -0.5, 0). Beyond that the crystal would leave this path. It may fail there, or turn into a less symmetric form that carries more, which wasn't followed.", "r2SCAN": 37.5, "PBEsol": 37.5, "RPBE": 30.0}, {"member": "rock-salt NbC", "note": "In r²SCAN the path becomes unstable at about 8.5% strain and 32.9 GPa, which is 55% of its highest stress, by a soft phonon at q = (0.5, -0.5, 0). Beyond that the crystal would leave this path. It may fail there, or turn into a less symmetric form that carries more, which wasn't followed.", "r2SCAN": 40.0, "PBEsol": 40.0, "RPBE": 37.5}, {"member": "rock-salt NbN", "note": "In r²SCAN this structure is unstable, or nearly so, even with no load: its lowest phonon is 10.63i THz at q = (1, 0, 0), and its stiffness's least eigenvalue 65 GPa. So the values are those of a crystal that may distort only as far as its cell and symmetry allow.", "r2SCAN": 6.6, "PBEsol": 7.2, "RPBE": 6.9}, {"member": "rock-salt HfC", "note": "In r²SCAN the path becomes unstable at about 15.1% strain and 48.3 GPa, which is 80% of its highest stress, by a soft phonon at q = (1, 0, 0). Beyond that the crystal would leave this path. It may fail there, or turn into a less symmetric form that carries more, which wasn't followed.", "r2SCAN": 27.5, "PBEsol": 27.5, "RPBE": 27.5}, {"member": "rock-salt HfN", "note": "In r²SCAN the path becomes unstable at about 19.9% strain and 44.6 GPa, which is 93% of its highest stress, by a soft phonon at q = (0.5, -0.5, 0). Beyond that the crystal would leave this path. It may fail there, or turn into a less symmetric form that carries more, which wasn't followed.", "r2SCAN": 35.0, "PBEsol": 35.0, "RPBE": 30.0}, {"member": "rock-salt TaC", "note": "In r²SCAN the path becomes unstable at about 7.6% strain and 32.6 GPa, which is 51% of its highest stress, by a soft phonon at q = (0.5, -0.5, 0). Beyond that the crystal would leave this path. It may fail there, or turn into a less symmetric form that carries more, which wasn't followed.", "r2SCAN": 37.5, "PBEsol": 37.5, "RPBE": 35.0}, {"member": "rock-salt TaN", "note": "In r²SCAN this structure is unstable, or nearly so, even with no load: its lowest phonon is 9.84i THz at q = (1, 0, 0), and its stiffness's least eigenvalue 45 GPa. So the values are those of a crystal that may distort only as far as its cell and symmetry allow.", "r2SCAN": 6.9, "PBEsol": 7.2, "RPBE": 6.9}], "agreement": {"margin": 2.0, "all methods": {"on_each_member's_sign": {"agree": 16, "disagree": 0}, "on_each_pair's_order": {"agree": 93, "disagree": 2, "too_close_to_tell": 25}}, "PBEsol against r2SCAN": {"on_each_member's_sign": {"agree": 16, "disagree": 0}, "on_each_pair's_order": {"agree": 102, "disagree": 0, "too_close_to_tell": 18}, "mean_difference": 0.0563, "mean_absolute_difference_as_percent_of_the_mean_size": 1.2, "mean_absolute_difference_in_changes_between_members_as_percent_of_their_mean_size": 6.8}, "RPBE against r2SCAN": {"on_each_member's_sign": {"agree": 16, "disagree": 0}, "on_each_pair's_order": {"agree": 97, "disagree": 2, "too_close_to_tell": 21}, "mean_difference": -2.33, "mean_absolute_difference_as_percent_of_the_mean_size": 7.9, "mean_absolute_difference_in_changes_between_members_as_percent_of_their_mean_size": 21.8}}}]}